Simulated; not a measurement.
{"property": "how strain changes a point defect's energies", "host": "rhombohedral LaAlO3", "formula": "LaAlO3", "defect": "Hf on a site of Al paired with Sr on a site of La", "symbol": "Hf_Al–Sr_La", "method": "Plane-wave PAW DFT, in a supercell of 160 sites with one k-point away from Γ, Gaussian smearing of 0.01 eV and no symmetry, at 0 K and without vibrations, dispersion or spin–orbit coupling. Each charge starts from its own lowest site, structure and spin, which a search of many sites, rebonded shapes and random moves had found in r²SCAN and HSE06, without strain and with an older build. HSE06 relaxed the atoms to 0.005 eV/Å without strain, and to 0.01 at each strain of the series. DD-r²SCAN, r²SCAN and HSEsol each moved the atoms again, without strain. Each method has its own lattice and elastic constants, and its cutoff's middle is 510 eV in HSE06, 570 eV in DD-r²SCAN, 570 eV in r²SCAN and 570 eV in HSEsol. DD-r²SCAN is a dielectric-dependent global hybrid on r²SCAN, whose 22.6% of exact exchange is the inverse of r²SCAN's optical permittivity. Each relaxed cell was searched for lower electronic states, with an open shell's net spin held. A strained one starts from the unstrained structure and magnetic order, so another form may come lower under strain. Dipoles come from the stress less the perfect supercell's, averaged over the defect's own symmetry. Charged formation energies have Kumagai and Oba's correction, with r²SCAN's static permittivity and its slope in the strain. Their dipoles take the band edge's own slope, in place of the program's estimated offset.", "known_error": "Against measurements, and as a share of their mean size, HSE06 missed the volumes of 12 dopants in Si, Ge, GaAs and diamond by 20% on average, the pressure shifts of 16 levels in Si, Ge, GaAs and InP by 19%, and the traceless dipoles of 6 defects in Si and diamond by 26%, with every clear sign right. Most of those levels' shifts are largely the band's own. No other host was checked, and so no oxide or nitride.", "definitions": "Strain and stress are positive in tension. The conventional cell's a lies along x and its b in the plane of x and y, and tensors are listed as xx, yy, zz, yz, xz and xy. The elastic dipole is minus the formation energy's slope in the strain, with the atoms' chemical potentials fixed. The relaxation volume is that energy's slope in the pressure, where 1 Å³ is 6.24 meV/GPa. It's the crystal's change of volume at a fixed number of sites. An atom's listed neighbours are only its nearest, and may leave out bonds that are over about a tenth longer. A charged defect's values depend on where its electrons go, and have the Fermi level tied to the valence band's top unless they name the conduction band. Where a strain splits either edge, dipoles and slopes take its mean, while the series takes the highest valence state and the lowest conduction one. Under biaxial strain the crystal is a film on the named plane with a free face, and under uniaxial stress a bar along the named direction with free sides, both by linear elasticity. Slopes are for the printed orientation under each equivalent plane or direction. The series takes at each sign the one that lowers the energy most, as if the defect could turn. Each charge is oriented and turned by itself, so the difference of two charges' printed slopes needn't be a level's. The values hold only for the printed form and its copies under the host's symmetry. Any form on an unlike site or along an unlike bond wasn't strained, though it can lie close in energy and have slopes of the other sign.", "notes": ["This host's stress is far from linear in a strain of 1%, so its elastic constants, and the volumes and slopes that rest on them, are rough.", "All the methods share a supercell and k-point that needn't have the host's symmetry. Where an unpaired electron has nearly equal orbitals to choose from, that can pick one or turn the dipole.", "r²SCAN has no value for the charge +2, since a carrier spread over the supercell.", "The series has no value for the charge +2 at a biaxial strain of -2% and a biaxial strain of -1%, since the whole supercell distorted, so the strained host may not be stable around it.", "r²SCAN has no value for the charge +1, since a carrier spread over the supercell.", "The series has no value for the charge +1 at a biaxial strain of -2% and a biaxial strain of -1%, since the whole supercell distorted, so the strained host may not be stable around it.", "The series has no value for the charge 0 at a biaxial strain of -2% and a biaxial strain of -1%, since the whole supercell distorted, so the strained host may not be stable around it."], "host_crystal": {"space_group": "R-3c", "a_b_c_Å": {"HSE06": [5.359, 5.359, 13.07], "DD-r²SCAN": [5.341, 5.341, 13.046], "r²SCAN": [5.369, 5.369, 13.111], "HSEsol": [5.32, 5.32, 12.979]}, "volume_per_atom_Å3": {"HSE06": 10.83, "DD-r²SCAN": 10.74, "r²SCAN": 10.91, "HSEsol": 10.6}, "bulk_modulus_GPa": {"HSE06": 200, "DD-r²SCAN": 211, "r²SCAN": 200, "HSEsol": 211}, "elastic_constants_in_HSE06_GPa": {"C11": 333, "C12": 166, "C13": 95, "C14": 47, "C24": -47, "C33": 425, "C44": 115, "C56": 47, "C66": 83}, "band_gap_eV": {"HSE06": 5.46, "DD-r²SCAN": 6.22, "r²SCAN": 4.39, "HSEsol": 5.35}, "gap_under_pressure_meV_per_GPa": {"HSE06": -9.1, "DD-r²SCAN": -8.3, "r²SCAN": -5.9, "HSEsol": -11.1}, "dipole_to_add_per_unit_charge_for_the_conduction_band_in_HSE06_eV": [-3.9, -3.9, 2.6, 0.0, 0.0, 0.0]}, "states": [{"charge": 2, "net_spin_μB": 2, "structure_in_HSE06": {"point_group_within_0.04_Å": "1", "in_words": "One Hf has 6 O at 2.01 to 2.03 Å, and lies on a site of Al, which in the perfect crystal has 6 neighbours at a mean 1.90 Å. One Sr has 11 O at 2.48 to 2.86 Å, 6 Al at 3.15 to 3.39 Å and 1 Hf at 3.35 Å, and lies 0.15 Å from a site of La, which in the perfect crystal has 12 neighbours at a mean 2.68 Å. The largest moments, in μB, are 0.57 on O, 0.48 on O and 0.10 on O.", "nearest_atoms_Å": ["Hf 1.39 -0.78 -0.52", "Sr -1.39 0.78 0.52", "O 1.70 0.81 0.67", "O 0.13 0.25 -1.69", "O 1.15 -2.39 -1.72", "O 2.72 -1.86 0.56", "O -0.11 -1.40 0.69", "O 2.94 -0.15 -1.65", "O -3.87 0.72 0.59", "O 0.05 2.94 0.49", "O -2.54 -0.14 -1.64", "O -2.65 3.17 0.52", "O -2.54 1.73 2.78", "O 0.14 1.46 2.69", "O -1.49 -0.76 2.79", "O -1.47 2.38 -1.74", "O -2.72 -1.75 0.56", "Al -3.92 2.30 1.63", "Al -3.94 -0.79 -0.55", "Al -1.29 0.78 -2.75"]}, "Bader_charges_and_volumes_in_HSE06": "Hf +2.67 e and 8.9 Å³; Sr +1.62 e and 14.6 Å³; the perfect host's Al +2.59 e and 3.1 Å³; the perfect host's La +2.19 e and 16.3 Å³; the perfect host's O -1.59 e and 11.6 Å³", "elastic_dipole_eV": {"HSE06": [21.4, 25.0, 20.0, -0.1, 3.1, 4.7], "DD-r²SCAN": [22.3, 26.1, 21.8, -0.4, 3.2, 4.0], "HSEsol": [22.5, 25.0, 20.0, -0.1, 3.0, 4.6]}, "relaxation_volume_Å3": {"HSE06": 17.8, "DD-r²SCAN": 17.8, "HSEsol": 17.2}, "relaxation_volume_with_the_Fermi_level_at_the_conduction_band_Å3": {"HSE06": 14.8, "DD-r²SCAN": 15.1, "HSEsol": 13.6}, "slopes_of_the_formation_energy": {"meV_per_%_of_biaxial_strain": {"(0 0 1)": {"HSE06": -374, "DD-r²SCAN": -388, "HSEsol": -383}}, "meV_per_%_of_strain_under_uniaxial_stress": {"[1 0 0]": {"HSE06": -55, "DD-r²SCAN": -65, "HSEsol": -51}, "[1 1 0]": {"HSE06": -142, "DD-r²SCAN": -141, "HSEsol": -126}, "[0 1 0]": {"HSE06": -50, "DD-r²SCAN": -68, "HSEsol": -34}}}}, {"charge": 1, "net_spin_μB": 1, "structure_in_HSE06": {"point_group_within_0.04_Å": "1", "in_words": "One Hf has 6 O at 2.00 to 2.03 Å, and lies on a site of Al, which in the perfect crystal has 6 neighbours at a mean 1.90 Å. One Sr has 11 O at 2.48 to 2.82 Å, 7 Al at 3.17 to 3.46 Å and 1 Hf at 3.35 Å, and lies on a site of La, which in the perfect crystal has 12 neighbours at a mean 2.68 Å. The largest moments, in μB, are 0.56 on O and 0.11 on O.", "nearest_atoms_Å": ["Hf 1.39 -0.76 -0.54", "Sr -1.39 0.76 0.54", "O -0.09 -1.44 0.60", "O 0.12 0.28 -1.71", "O 1.14 -2.38 -1.74", "O 1.69 0.84 0.63", "O 2.71 -1.83 0.55", "O 2.94 -0.15 -1.70", "O -3.87 0.76 0.56", "O 0.03 2.97 0.49", "O -2.56 -0.14 -1.67", "O 0.12 1.47 2.67", "O -2.57 1.70 2.77", "O -1.48 -0.79 2.77", "O -2.65 3.21 0.55", "O -1.49 2.40 -1.72", "O -2.74 -1.72 0.54", "Al -3.94 2.31 1.63", "Al -3.96 -0.77 -0.55", "Al -1.29 0.78 3.79"]}, "Bader_charges_and_volumes_in_HSE06": "Hf +2.66 e and 8.9 Å³; Sr +1.62 e and 14.6 Å³", "elastic_dipole_eV": {"HSE06": [21.5, 20.8, 19.9, 2.0, -0.4, 2.3], "DD-r²SCAN": [20.7, 23.0, 21.8, 1.6, -0.7, 3.2], "HSEsol": [22.8, 20.8, 20.0, 2.1, -0.5, 2.3]}, "relaxation_volume_Å3": {"HSE06": 16.6, "DD-r²SCAN": 16.6, "HSEsol": 16.1}, "relaxation_volume_with_the_Fermi_level_at_the_conduction_band_Å3": {"HSE06": 15.1, "DD-r²SCAN": 15.2, "HSEsol": 14.4}, "slopes_of_the_formation_energy": {"meV_per_%_of_biaxial_strain": {"(0 0 1)": {"HSE06": -334, "DD-r²SCAN": -341, "HSEsol": -343}}, "meV_per_%_of_strain_under_uniaxial_stress": {"[1 0 0]": {"HSE06": -66, "DD-r²SCAN": -53, "HSEsol": -64}, "[1 1 0]": {"HSE06": -110, "DD-r²SCAN": -140, "HSEsol": -98}, "[0 1 0]": {"HSE06": -45, "DD-r²SCAN": -48, "HSEsol": -27}}}}, {"charge": 0, "net_spin_μB": 0, "structure_in_HSE06": {"point_group_within_0.1_Å": "1", "in_words": "One Hf has 6 O at 2.00 to 2.03 Å, and lies on a site of Al, which in the perfect crystal has 6 neighbours at a mean 1.90 Å. One Sr has 12 O at 2.51 to 3.03 Å, 7 Al at 3.17 to 3.34 Å and 1 Hf at 3.35 Å, and lies on a site of La, which in the perfect crystal has 12 neighbours at a mean 2.68 Å.", "nearest_atoms_Å": ["Hf 1.37 -0.80 -0.55", "Sr -1.37 0.80 0.55", "O -0.13 -1.45 0.60", "O 1.66 0.83 0.59", "O 0.12 0.23 -1.74", "O 1.12 -2.43 -1.72", "O 2.68 -1.85 0.57", "O 2.93 -0.22 -1.71", "O -3.88 0.74 0.53", "O 0.00 2.96 0.51", "O -2.58 1.66 2.74", "O 0.15 1.37 2.73", "O -2.56 -0.19 -1.68", "O -2.72 3.21 0.53", "O -1.50 2.35 -1.71", "O -1.50 -0.85 2.78", "O -2.77 -1.76 0.55", "Al -3.96 2.28 1.61", "Al -1.30 3.83 -0.56", "Al -1.30 0.74 3.79"]}, "Bader_charges_and_volumes_in_HSE06": "Hf +2.66 e and 8.9 Å³; Sr +1.61 e and 14.6 Å³", "elastic_dipole_eV": {"HSE06": [19.7, 19.6, 19.3, -0.5, 0.2, 0.7], "DD-r²SCAN": [20.5, 20.6, 20.0, -0.5, 0.3, 0.8], "r²SCAN": [19.1, 19.3, 18.7, -0.4, 0.3, 0.6], "HSEsol": [20.4, 20.8, 19.8, -0.5, 0.3, 0.8]}, "relaxation_volume_Å3": {"HSE06": 15.7, "DD-r²SCAN": 15.4, "r²SCAN": 15.2, "HSEsol": 15.5}, "slopes_of_the_formation_energy": {"meV_per_%_of_biaxial_strain": {"(0 0 1)": {"HSE06": -306, "DD-r²SCAN": -323, "r²SCAN": -301, "HSEsol": -321}}, "meV_per_%_of_strain_under_uniaxial_stress": {"[1 0 0]": {"HSE06": -71, "DD-r²SCAN": -78, "r²SCAN": -69, "HSEsol": -60}, "[1 1 0]": {"HSE06": -74, "DD-r²SCAN": -84, "r²SCAN": -74, "HSEsol": -68}, "[0 1 0]": {"HSE06": -58, "DD-r²SCAN": -66, "r²SCAN": -60, "HSEsol": -49}}}}], "levels": [{"transition": "(+2/+1)", "notes": ["In HSEsol it lies outside the gap."], "above_the_valence_band_eV": {"HSE06": 0.04, "DD-r²SCAN": 0.44, "HSEsol": 0.0}, "growth_of_its_distance_from_the_valence_band_meV_per_GPa": {"HSE06": -7, "DD-r²SCAN": -8, "HSEsol": -6}, "growth_of_its_distance_from_the_conduction_band_meV_per_GPa": {"HSE06": -2, "DD-r²SCAN": -1, "HSEsol": -5}}, {"transition": "(+1/0)", "above_the_valence_band_eV": {"HSE06": 0.11, "DD-r²SCAN": 0.53, "HSEsol": 0.06}, "growth_of_its_distance_from_the_valence_band_meV_per_GPa": {"HSE06": -6, "DD-r²SCAN": -7, "HSEsol": -4}, "growth_of_its_distance_from_the_conduction_band_meV_per_GPa": {"HSE06": -3, "DD-r²SCAN": -1, "HSEsol": -7}}], "agreement_of_the_methods": "Each of the defect's volumes and slopes has 3 to 4 methods. Of the 21 that aren't close to zero, they agree on every sign, and their range is a median 19% of the largest size. They agree on the order of the charges' volumes.", "series_in_HSE06": {"hydrostatic_pressure": {"volume_change_%": [-1.5, 0.0, 1.5], "pressure_GPa": [3.1, 0.0, -2.89], "band_gap_eV": [5.426, 5.456, 5.486], "charge_+2": {"change_in_formation_energy_meV": [335, 0, -326], "the_same_at_the_conduction_band_meV": [274, 0, -266], "mean_distance_from_Hf_to_its_6_nearest_O_Å": [2.01, 2.019, 2.029], "mean_distance_from_Sr_to_its_10_nearest_O_Å": [2.65, 2.664, 2.679]}, "charge_+1": {"change_in_formation_energy_meV": [316, 0, -304], "the_same_at_the_conduction_band_meV": [286, 0, -274], "mean_distance_from_Hf_to_its_6_nearest_O_Å": [2.006, 2.016, 2.025], "mean_distance_from_Sr_to_its_9_nearest_O_Å": [2.648, 2.66, 2.674]}, "charge_0": {"change_in_formation_energy_meV": [300, 0, -287], "mean_distance_from_Hf_to_its_6_nearest_O_Å": [2.006, 2.015, 2.024], "mean_distance_from_Sr_to_its_10_nearest_O_Å": [2.668, 2.681, 2.694]}, "(+2/+1)_above_the_valence_band_eV": [0.017, 0.036, 0.057], "(+1/0)_above_the_valence_band_eV": [0.089, 0.105, 0.123]}, "biaxial_strain_on_(0 0 1)": {"strain_%": [-2.0, -1.0, 0.0, 1.0, 2.0], "stress_GPa": [-9.81, -4.72, 0.0, 4.4, 8.5], "volume_change_per_unit_strain": 1.55, "band_gap_eV": [5.244, 5.36, 5.456, 5.516, 5.526], "rise_of_the_valence_top_beyond_its_mean_slope_meV": [13, 3, 0, 23, 87], "charge_+2": {"change_in_formation_energy_meV": [null, null, 0, -345, -616], "the_same_at_the_conduction_band_meV": [null, null, 0, -225, -476], "mean_distance_from_Hf_to_its_6_nearest_O_Å": [null, null, 2.019, 2.03, 2.041], "mean_distance_from_Sr_to_its_10_nearest_O_Å": [null, null, 2.664, 2.675, 2.688]}, "charge_+1": {"change_in_formation_energy_meV": [null, null, 0, -313, -581], "the_same_at_the_conduction_band_meV": [null, null, 0, -253, -511], "mean_distance_from_Hf_to_its_6_nearest_O_Å": [null, null, 2.016, 2.026, 2.036], "mean_distance_from_Sr_to_its_9_nearest_O_Å": [null, null, 2.66, 2.673, 2.685]}, "charge_0": {"change_in_formation_energy_meV": [null, null, 0, -298, -578], "mean_distance_from_Hf_to_its_6_nearest_O_Å": [null, null, 2.015, 2.025, 2.036], "mean_distance_from_Sr_to_its_10_nearest_O_Å": [null, null, 2.681, 2.69, 2.699]}, "(+2/+1)_above_the_valence_band_eV": [null, null, 0.036, 0.068, 0.07], "(+1/0)_above_the_valence_band_eV": [null, null, 0.105, 0.12, 0.108]}, "uniaxial_stress_along_[1 0 0]_unless_another_is_named": {"strain_%": [-1.0, 0.0, 1.0], "stress_GPa": [-2.82, 0.0, 3.0], "volume_change_per_unit_strain": 0.34, "band_gap_eV": [4.99, 5.456, 5.163], "rise_of_the_valence_top_beyond_its_mean_slope_meV": [78, 0, 32], "charge_+2": {"direction": ["[0 1 0]", null, "[1 1 0]"], "change_in_formation_energy_meV": [233, 0, -43], "the_same_at_the_conduction_band_meV": [-699, 0, -629], "mean_distance_from_Hf_to_its_6_nearest_O_Å": [2.017, 2.019, 2.022], "mean_distance_from_Sr_to_its_10_nearest_O_Å": [2.665, 2.664, 2.672]}, "charge_+1": {"direction": ["[0 1 0]", null, "[1 1 0]"], "change_in_formation_energy_meV": [139, 0, -66], "the_same_at_the_conduction_band_meV": [-327, 0, -359], "mean_distance_from_Hf_to_its_6_nearest_O_Å": [2.014, 2.016, 2.018], "mean_distance_from_Sr_to_its_9_nearest_O_Å": [2.649, 2.66, 2.661]}, "charge_0": {"direction": ["[0 1 0]", null, "[1 1 0]"], "change_in_formation_energy_meV": [62, 0, -74], "mean_distance_from_Hf_to_its_6_nearest_O_Å": [2.013, 2.015, 2.018], "mean_distance_from_Sr_to_its_10_nearest_O_Å": [2.677, 2.681, 2.686]}, "(+2/+1)_above_the_valence_band_eV": [-0.059, 0.036, 0.012], "notes": ["At -1%, (+2/+1) lies in the valence band, so the charge +2 isn't stable in the gap there, though the supercell holds it."], "(+1/0)_above_the_valence_band_eV": [0.028, 0.105, 0.097]}}, "run_times": ["HSE06 relaxation and search for lower states of the perfect supercell, in the DFT code (160 atoms): 37 s on one H200.", "HSE06 relaxation and search for lower states, in the DFT code, 3 runs (160 atoms): 45 to 68 s each on one H100.", "HSE06 relaxations and searches for lower states under strain of the perfect supercell, in the DFT code, 4 runs (160 atoms): 50 to 96 s each on one H200.", "HSE06 relaxations and searches for lower states under strain, in the DFT code, 3 runs (160 atoms): 271 to 399 s each on one H100.", "DD-r²SCAN relaxation and search for lower states of the perfect supercell, in the DFT code (160 atoms): 49 s on one H200.", "DD-r²SCAN relaxation and search for lower states, in the DFT code, 3 runs (160 atoms): 44 to 90 s each on one H100.", "r²SCAN relaxation and search for lower states of the perfect supercell, in the DFT code (160 atoms): 339 s on 8 vCPUs (AMD EPYC).", "r²SCAN relaxation and search for lower states, in the DFT code, 3 runs (160 atoms): 364 to 981 s each on 8 vCPUs (AMD EPYC 9755).", "HSEsol relaxation and search for lower states of the perfect supercell, in the DFT code (160 atoms): 37 s on one H200.", "HSEsol relaxation and search for lower states, in the DFT code, 3 runs (160 atoms): 44 to 70 s each on one H100."]}